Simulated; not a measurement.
{"series": "On metals with an adatom, a metal atom takes 1 hfac", "what_changes": "the surface", "about": "These values are gathered from the members' own records, and the series may have further members that aren't given here. A pair of members is compared in the methods that have both. The methods disagree on it if two put it in opposite orders, each by more than any stated margin, and it's otherwise too close to tell if one is within that margin. Signs are counted likewise. A percentage is null where the mean size is within the margin. Agreement between methods doesn't show that they're right.", "quantities": [{"quantity": "the energy to take up the last ligand from its acid, in eV", "methods_and_checks": ["A model of a step in thermal atomic layer etching. Materials and reagents are varied systematically, so this pair needn't be a known or workable etch. Each value is the energy of its equation's right side less the left, so a large positive one is a very unfavourable step. What isn't in square brackets is a gas. Each gas is the one written molecule, though some would condense or form dimers, as those of Al and Ga do strongly. Plane-wave PAW DFT, with no zero-point terms. Learned potentials proposed the structures, r²SCAN+rVV10 converged them, and any other method is a single point on those. RPBE has no dispersion term, so can put a state that dispersion binds, as it does a large adsorbed molecule, far too high. This sort of step hasn't been checked against measurements on surfaces."], "members": [{"member": "Co(0001) with an adatom", "note": "[surface] + Hhfac → [Co with 1 hfac] + 0.5 H₂. A ligand's carbon atoms bond to the terrace. The surface has reduced one hfac or more, by their Bader charges. hfac is hexafluoroacetylacetonate. By a learned potential, the surface with 1 hfac on its Co atom is metastable by about 0.5 eV.", "r²SCAN+rVV10": -2.34, "rev-vdW-DF2": -1.4, "RPBE": 0.75}, {"member": "Cu(111) with an adatom", "note": "[surface] + Hhfac → [Cu with 1 hfac] + 0.5 H₂. hfac is hexafluoroacetylacetonate.", "r²SCAN+rVV10": -1.37, "rev-vdW-DF2": -0.94, "RPBE": -0.12}, {"member": "Fe(110) with an adatom", "note": "[surface] + Hhfac → [Fe with 1 hfac] + 0.5 H₂. A ligand's carbon atoms bond to the terrace. The surface has reduced one hfac or more, by their Bader charges. hfac is hexafluoroacetylacetonate.", "r²SCAN+rVV10": -3.06, "rev-vdW-DF2": -2.5, "RPBE": -0.42}, {"member": "Ir(111) with an adatom", "note": "[surface] + Hhfac → [Ir with 1 hfac] + 0.5 H₂. hfac is hexafluoroacetylacetonate.", "r²SCAN+rVV10": -2.03, "rev-vdW-DF2": -1.72, "RPBE": -1.06}, {"member": "Mo(110) with an adatom", "note": "[surface] + Hhfac → [Mo with 1 hfac] + 0.5 H₂. A ligand's carbon atoms bond to the terrace. The surface has reduced one hfac or more, by their Bader charges. hfac is hexafluoroacetylacetonate.", "r²SCAN+rVV10": -3.88, "rev-vdW-DF2": -3.37, "RPBE": -1.21}, {"member": "Ni(111) with an adatom", "note": "[surface] + Hhfac → [Ni with 1 hfac] + 0.5 H₂. A ligand's carbon atoms bond to the terrace. The surface has reduced one hfac or more, by their Bader charges. hfac is hexafluoroacetylacetonate.", "r²SCAN+rVV10": -2.43, "rev-vdW-DF2": -1.47, "RPBE": 0.7}, {"member": "Rh(111) with an adatom", "note": "[surface] + Hhfac → [Rh with 1 hfac] + 0.5 H₂. A ligand's carbon atoms bond to the terrace. hfac is hexafluoroacetylacetonate. Its own record lists a doubt.", "r²SCAN+rVV10": -2.08, "rev-vdW-DF2": -1.48, "RPBE": 0.68}, {"member": "Ru(0001) with an adatom", "note": "[surface] + Hhfac → [Ru with 1 hfac] + 0.5 H₂. A ligand's carbon atoms bond to the terrace. The surface has reduced one hfac or more, by their Bader charges. hfac is hexafluoroacetylacetonate. Its own record lists a doubt.", "r²SCAN+rVV10": -2.18, "rev-vdW-DF2": -1.68}]}, {"quantity": "the energy for the atom to leave with its ligands, in eV", "methods_and_checks": ["A model of a step in thermal atomic layer etching. Materials and reagents are varied systematically, so this pair needn't be a known or workable etch. Each value is the energy of its equation's right side less the left, so a large positive one is a very unfavourable step. What isn't in square brackets is a gas. Each gas is the one written molecule, though some would condense or form dimers, as those of Al and Ga do strongly. Plane-wave PAW DFT, with no zero-point terms. Learned potentials proposed the structures, r²SCAN+rVV10 converged them, and any other method is a single point on those. RPBE has no dispersion term, so can put a state that dispersion binds, as it does a large adsorbed molecule, far too high. This sort of step hasn't been checked against measurements on surfaces."], "members": [{"member": "Co(0001) with an adatom", "note": "[Co with 1 hfac] → [flat surface] + Co(hfac). A ligand's carbon atoms bond to the terrace. The surface has reduced one hfac or more, by their Bader charges. By a learned potential, the surface with 1 hfac on its Co atom is metastable by about 0.5 eV.", "r²SCAN+rVV10": 4.05, "rev-vdW-DF2": 3.18, "RPBE": 0.79}, {"member": "Cu(111) with an adatom", "note": "[Cu with 1 hfac] → [flat surface] + Cu(hfac).", "r²SCAN+rVV10": 2.72, "rev-vdW-DF2": 2.15, "RPBE": 1.14}, {"member": "Fe(110) with an adatom", "note": "[Fe with 1 hfac] → [flat surface] + Fe(hfac). A ligand's carbon atoms bond to the terrace. The surface has reduced one hfac or more, by their Bader charges. In r²SCAN+rVV10 another spin of Fe(hfac) lies within 0.3 eV, which the other methods didn't calculate and may prefer.", "r²SCAN+rVV10": 5.22, "rev-vdW-DF2": 4.52, "RPBE": 2.19}, {"member": "Ir(111) with an adatom", "note": "[Ir with 1 hfac] → [flat surface] + Ir(hfac).", "r²SCAN+rVV10": 5.53, "rev-vdW-DF2": 5.11, "RPBE": 4.08}, {"member": "Mo(110) with an adatom", "note": "[Mo with 1 hfac] → [flat surface] + Mo(hfac). A ligand's carbon atoms bond to the terrace. The surface has reduced one hfac or more, by their Bader charges.", "r²SCAN+rVV10": 7.0, "rev-vdW-DF2": 6.91, "RPBE": 4.24}, {"member": "Ni(111) with an adatom", "note": "[Ni with 1 hfac] → [flat surface] + Ni(hfac). A ligand's carbon atoms bond to the terrace. The surface has reduced one hfac or more, by their Bader charges.", "r²SCAN+rVV10": 3.45, "rev-vdW-DF2": 2.65, "RPBE": 0.23}, {"member": "Rh(111) with an adatom", "note": "[Rh with 1 hfac] → [flat surface] + Rh(hfac). A ligand's carbon atoms bond to the terrace. In r²SCAN+rVV10 another spin of Rh(hfac) lies within 0.3 eV, which the other methods didn't calculate and may prefer. Its own record lists a doubt.", "r²SCAN+rVV10": 4.49, "rev-vdW-DF2": 3.71, "RPBE": 1.3}, {"member": "Ru(0001) with an adatom", "note": "[Ru with 1 hfac] → [flat surface] + Ru(hfac). A ligand's carbon atoms bond to the terrace. The surface has reduced one hfac or more, by their Bader charges. In r²SCAN+rVV10 another spin of Ru(hfac) lies within 0.3 eV, which the other methods didn't calculate and may prefer. Its own record lists a doubt.", "r²SCAN+rVV10": 5.3, "rev-vdW-DF2": 4.86}]}, {"quantity": "the energy of the whole removal from this site, in eV", "methods_and_checks": ["A model of a step in thermal atomic layer etching. Materials and reagents are varied systematically, so this pair needn't be a known or workable etch. Each value is the energy of its equation's right side less the left, so a large positive one is a very unfavourable step. What isn't in square brackets is a gas. Each gas is the one written molecule, though some would condense or form dimers, as those of Al and Ga do strongly. Plane-wave PAW DFT, with no zero-point terms. Learned potentials proposed the structures, r²SCAN+rVV10 converged them, and any other method is a single point on those. RPBE has no dispersion term, so can put a state that dispersion binds, as it does a large adsorbed molecule, far too high. This sort of step hasn't been checked against measurements on surfaces."], "members": [{"member": "Co(0001) with an adatom", "note": "[surface] + Hhfac → [flat surface] + Co(hfac) + 0.5 H₂.", "r²SCAN+rVV10": 1.71, "rev-vdW-DF2": 1.79, "RPBE": 1.54}, {"member": "Cu(111) with an adatom", "note": "[surface] + Hhfac → [flat surface] + Cu(hfac) + 0.5 H₂.", "r²SCAN+rVV10": 1.35, "rev-vdW-DF2": 1.22, "RPBE": 1.02}, {"member": "Fe(110) with an adatom", "note": "[surface] + Hhfac → [flat surface] + Fe(hfac) + 0.5 H₂. In r²SCAN+rVV10 another spin of Fe(hfac) lies within 0.3 eV, which the other methods didn't calculate and may prefer.", "r²SCAN+rVV10": 2.15, "rev-vdW-DF2": 2.02, "RPBE": 1.76}, {"member": "Ir(111) with an adatom", "note": "[surface] + Hhfac → [flat surface] + Ir(hfac) + 0.5 H₂.", "r²SCAN+rVV10": 3.5, "rev-vdW-DF2": 3.39, "RPBE": 3.01}, {"member": "Mo(110) with an adatom", "note": "[surface] + Hhfac → [flat surface] + Mo(hfac) + 0.5 H₂.", "r²SCAN+rVV10": 3.13, "rev-vdW-DF2": 3.54, "RPBE": 3.03}, {"member": "Ni(111) with an adatom", "note": "[surface] + Hhfac → [flat surface] + Ni(hfac) + 0.5 H₂.", "r²SCAN+rVV10": 1.02, "rev-vdW-DF2": 1.18, "RPBE": 0.93}, {"member": "Rh(111) with an adatom", "note": "[surface] + Hhfac → [flat surface] + Rh(hfac) + 0.5 H₂. In r²SCAN+rVV10 another spin of Rh(hfac) lies within 0.3 eV, which the other methods didn't calculate and may prefer. Its own record lists a doubt.", "r²SCAN+rVV10": 2.42, "rev-vdW-DF2": 2.23, "RPBE": 1.97}, {"member": "Ru(0001) with an adatom", "note": "[surface] + Hhfac → [flat surface] + Ru(hfac) + 0.5 H₂. In r²SCAN+rVV10 another spin of Ru(hfac) lies within 0.3 eV, which the other methods didn't calculate and may prefer. Its own record lists a doubt.", "r²SCAN+rVV10": 3.12, "rev-vdW-DF2": 3.18, "RPBE": 2.66}], "agreement": {"margin": 0.03, "all methods but RPBE": {"on_each_member's_sign": {"agree": 8, "disagree": 0}, "on_each_pair's_order": {"agree": 26, "disagree": 1, "too_close_to_tell": 1}}, "all methods": {"on_each_member's_sign": {"agree": 8, "disagree": 0}, "on_each_pair's_order": {"agree": 26, "disagree": 1, "too_close_to_tell": 1}}, "rev-vdW-DF2 against r²SCAN+rVV10": {"on_each_member's_sign": {"agree": 8, "disagree": 0}, "on_each_pair's_order": {"agree": 26, "disagree": 1, "too_close_to_tell": 1}, "mean_difference": 0.0188, "mean_absolute_difference_as_percent_of_the_mean_size": 6.9, "mean_absolute_difference_in_changes_between_members_as_percent_of_their_mean_size": 21.0}, "RPBE against r²SCAN+rVV10": {"on_each_member's_sign": {"agree": 8, "disagree": 0}, "on_each_pair's_order": {"agree": 26, "disagree": 0, "too_close_to_tell": 2}, "mean_difference": -0.31, "mean_absolute_difference_as_percent_of_the_mean_size": 13.5, "mean_absolute_difference_in_changes_between_members_as_percent_of_their_mean_size": 17.9}}}, {"quantity": "the energy of the whole removal from the bulk crystal, in eV", "methods_and_checks": ["A model of a step in thermal atomic layer etching. Materials and reagents are varied systematically, so this pair needn't be a known or workable etch. Each value is the energy of its equation's right side less the left, so a large positive one is a very unfavourable step. What isn't in square brackets is a gas. Each gas is the one written molecule, though some would condense or form dimers, as those of Al and Ga do strongly. Plane-wave PAW DFT, with no zero-point terms. Learned potentials proposed the structures, r²SCAN+rVV10 converged them, and any other method is a single point on those. RPBE has no dispersion term, so can put a state that dispersion binds, as it does a large adsorbed molecule, far too high. This sort of step hasn't been checked against measurements on surfaces."], "members": [{"member": "Co(0001) with an adatom", "note": "[Co's share of the crystal] + Hhfac → Co(hfac) + 0.5 H₂. It doesn't depend on the face.", "r²SCAN+rVV10": 2.56, "rev-vdW-DF2": 2.86, "RPBE": 2.39}, {"member": "Cu(111) with an adatom", "note": "[Cu's share of the crystal] + Hhfac → Cu(hfac) + 0.5 H₂. It doesn't depend on the face.", "r²SCAN+rVV10": 2.32, "rev-vdW-DF2": 2.04, "RPBE": 1.74}, {"member": "Fe(110) with an adatom", "note": "[Fe's share of the crystal] + Hhfac → Fe(hfac) + 0.5 H₂. In r²SCAN+rVV10 another spin of Fe(hfac) lies within 0.3 eV, which the other methods didn't calculate and may prefer. It doesn't depend on the face.", "r²SCAN+rVV10": 2.74, "rev-vdW-DF2": 2.86, "RPBE": 2.45}, {"member": "Ir(111) with an adatom", "note": "[Ir's share of the crystal] + Hhfac → Ir(hfac) + 0.5 H₂. It doesn't depend on the face.", "r²SCAN+rVV10": 5.63, "rev-vdW-DF2": 5.37, "RPBE": 4.8}, {"member": "Mo(110) with an adatom", "note": "[Mo's share of the crystal] + Hhfac → Mo(hfac) + 0.5 H₂. It doesn't depend on the face.", "r²SCAN+rVV10": 4.06, "rev-vdW-DF2": 4.42, "RPBE": 3.8}, {"member": "Ni(111) with an adatom", "note": "[Ni's share of the crystal] + Hhfac → Ni(hfac) + 0.5 H₂. It doesn't depend on the face.", "r²SCAN+rVV10": 2.33, "rev-vdW-DF2": 2.32, "RPBE": 1.93}, {"member": "Rh(111) with an adatom", "note": "[Rh's share of the crystal] + Hhfac → Rh(hfac) + 0.5 H₂. In r²SCAN+rVV10 another spin of Rh(hfac) lies within 0.3 eV, which the other methods didn't calculate and may prefer. It doesn't depend on the face. Its own record lists a doubt.", "r²SCAN+rVV10": 4.0, "rev-vdW-DF2": 3.85, "RPBE": 3.27}, {"member": "Ru(0001) with an adatom", "note": "[Ru's share of the crystal] + Hhfac → Ru(hfac) + 0.5 H₂. In r²SCAN+rVV10 another spin of Ru(hfac) lies within 0.3 eV, which the other methods didn't calculate and may prefer. It doesn't depend on the face. Its own record lists a doubt.", "r²SCAN+rVV10": 4.85, "rev-vdW-DF2": 4.91, "RPBE": 4.25}], "agreement": {"margin": 0.03, "all methods but RPBE": {"on_each_member's_sign": {"agree": 8, "disagree": 0}, "on_each_pair's_order": {"agree": 26, "disagree": 0, "too_close_to_tell": 2}}, "all methods": {"on_each_member's_sign": {"agree": 8, "disagree": 0}, "on_each_pair's_order": {"agree": 26, "disagree": 0, "too_close_to_tell": 2}}, "rev-vdW-DF2 against r²SCAN+rVV10": {"on_each_member's_sign": {"agree": 8, "disagree": 0}, "on_each_pair's_order": {"agree": 26, "disagree": 0, "too_close_to_tell": 2}, "mean_difference": 0.0175, "mean_absolute_difference_as_percent_of_the_mean_size": 5.4, "mean_absolute_difference_in_changes_between_members_as_percent_of_their_mean_size": 19.6}, "RPBE against r²SCAN+rVV10": {"on_each_member's_sign": {"agree": 8, "disagree": 0}, "on_each_pair's_order": {"agree": 27, "disagree": 0, "too_close_to_tell": 1}, "mean_difference": -0.482, "mean_absolute_difference_as_percent_of_the_mean_size": 13.5, "mean_absolute_difference_in_changes_between_members_as_percent_of_their_mean_size": 19.5}}}]}